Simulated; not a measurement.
{"formula": "NaGdSiS4", "space_group": "P2_1", "property": "magnetic ground state among collinear orders", "method": {"name": "r²SCAN", "program": "dft", "known_error": "On compounds whose moments are Gd's in our tests, it told rightly whether a magnet has a net moment or is an antiferromagnet in 74 of 88, and gave a net moment to 14 of the 68 antiferromagnets. Its competing phases and elements may have used any of our builds. Put on one zero, their energies agreed within 0.13 meV per atom in nine of ten, but about one magnetic run in fifty ended in another state."}, "notes": ["The moments are spins alone, and a site's is that within a sphere whose radius is about 0.4 of its atom's shortest bond.", "The gap in r²SCAN is typically 20 to 30% too narrow, by our tests."], "caution": "Some of these results are doubtful; see the notes after them.", "structure": {"cell": {"a": 6.42, "b": 6.627, "c": 7.852, "beta": 106.25}, "sites": [["Na", "2a", 0.2367, 0, 0.4377], ["Gd", "2a", 0.2749, 0.9751, 0.9471], ["Si", "2a", 0.2687, 0.4387, 0.1898], ["S", "2a", 0.0654, 0.4221, 0.3561], ["S", "2a", 0.0841, 0.3888, 0.9223], ["S", "2a", 0.4641, 0.7038, 0.2258], ["S", "2a", 0.4888, 0.7102, 0.7556]], "relaxed_in": "r²SCAN", "starting_structure": "a guess, made by putting other elements into another crystal's structure, and relaxing or resizing it with learned potentials"}, "values": {"magnetic_order": "antiferromagnetic", "kind_of_order_is_decided_in_this_method": false, "net_moment_μB_per_formula_unit": 0.0, "site_moments_μB": {"Gd": [6.97, -6.97]}, "list_of_orders": [{"order": "spins opposed in all of the Gd–Gd pairs at 4.32 Å, none at 5.08 Å, all at 6.42 Å and all at 7.67 Å", "energy_meV_per_magnetic_atom": -0.3}, {"order": "spins opposed in all of the Gd–Gd pairs at 4.32 Å, all at 5.08 Å, none at 6.42 Å and none at 7.67 Å", "energy_meV_per_magnetic_atom": -0.3}, {"order": "the ground state's order (spins opposed in all of the Gd–Gd pairs at 4.32 Å, all at 5.08 Å, none at 6.42 Å and all at 7.67 Å)", "energy_meV_per_magnetic_atom": -0.3}, {"order": "spins opposed in all of the Gd–Gd pairs at 4.32 Å, none at 5.08 Å, all at 6.42 Å and none at 7.67 Å", "energy_meV_per_magnetic_atom": -0.3}, {"order": "parallel spins", "energy_meV_per_magnetic_atom": 0}]}, "ground_state": {"method": "r²SCAN", "program": "dft", "energy_above_hull_meV_per_atom": 0}, "notes_on_the_results": {"notes": ["By their coarse meshes of k-points, the list's energies can be several meV off.", "The lowest orders that were compared lie within 1 meV per magnetic atom of each other, so in this method the crystal would order only below about 10 K, if at all, unless other pairs of spins couple more strongly.", "The magnetic order is undecided, since the lowest states are too close to rank with confidence. One of them has a net moment of 7.0 μB per formula unit, and the values are for another. Spins are opposed in all of the Gd–Gd pairs at 4.32 Å and in all at 5.08 Å. The spins form alternating (010) layers, 3.3 Å apart.", "This is the lowest state found from ten collinear starts. The list's distances and energies, per Gd, are from rougher runs with fewer k-points, on the structure relaxed from parallel spins. With the full k-points, and relaxed only where that promised a gain, this state lies 0.3 meV per Gd below parallel spins. Relaxing this order promised next to no gain, so its structure is the one to which the parallel start relaxed. The gap depends on the order: in r²SCAN and on the same k-points, another state, with a net moment of 7.0 μB per formula unit, has a gap that is 0.06 eV narrower. The list leaves out further states, from −0.2 up."]}}